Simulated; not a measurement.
{"material": "I4₁/amd LuVO₄(100) on P4₂/nmc HfO₂(101)", "family": "junctions of semiconductors and insulators", "design": {"substrate": "HfO2 P4_2/nmc", "film": "LuVO4", "fit": 1}, "method": "One abrupt interface between two stoichiometric slabs in vacuum, at 0 K, with the film strained to the substrate. Indices are on the axes of each space group's standard setting. Each crystal was relaxed beforehand in r²SCAN+rVV10 in VASP. The learned potential PET-MAD ranked its faces and endings, and with D3 chose the arrangement, and but for magnetic metals and some other magnets set the film's thinning and inner displacements and each slab's far face, which DFT holds as they are. r²SCAN+rVV10 in our DFT code (PAW, 480 eV, dipole correction) relaxed up to 6 Å on each side of the interface, and the same atoms of each slab alone, for up to three pairs of endings. The values are those of the pair with the highest work of separation less the cost of its two cuts, which is the potential's less what the bare slabs gain in DFT. Band edges are those of the unstrained bulk crystals in HSE06, plus any spin–orbit shift from r²SCAN in VASP, lined up by the atoms' potentials in each slab's middle, and followed to the interface along any field there.", "check_against_measurements": {"summary": "The valence offsets were compared with published measurements on 103 pairs, whatever face was measured, and the conduction offsets on 40, many of them derived from measured gaps. They were 0.91 and 0.93 eV off (root mean square). Half of the valence offsets were within 0.38 eV, but 19 missed by over 1 eV, and the worst by 3.9 eV. Sorted afterwards, those with a face that is said to be made neutral by a partly filled plane, or with a warning of a field, did no better than predicting no change, and those with a gap of over 6 eV were about 1.2 eV off. The work and the dipole are unchecked. About a fifth of the library was added after this comparison: most of its magnets, ordered alloys and semimetals, every crystal of over 24 atoms, and those with Pr, Nd or a noble gas.", "properties": {"valence offset": {"bar": "missed, with a mean error in a change of 0.92 eV, against a bar of 0.35 and 1.76 for predicting no change", "least_change_taken_as_resolved": "0.95 eV"}, "conduction offset": {"bar": "missed, with a mean error in a change of 0.70 eV, against a bar of 0.35 and 1.42 for predicting no change", "least_change_taken_as_resolved": "0.95 eV"}}}, "known_limit": "Where our DFT code holds a lanthanide's 4f shell in the core, it uses pslibrary's PAW files with an added f projector. That projector was set by agreement with VASP, so a repeat in VASP isn't wholly independent.", "warnings": ["The 4f electrons of Lu are held in the core, as for a trivalent atom, by pslibrary's PAW files with an added f projector that was set by agreement with VASP.", "Nothing tests how far the two crystals would react in time, or whether this interface could be grown. Other faces, endings or oxygen contents can give very different values."], "substrate": {"formula": "HfO2", "space_group": "P4_2/nmc", "lattice_lengths_A": [3.564, 3.564, 5.152], "face": "(101)", "cells_in_the_ending": 1, "outer_planes_before_relaxing": "O₂, Hf₂ at 0.9 Å, O₂ at 1.6 Å, O₂ at 3.1 Å", "on_the_relaxed_bare_face": "each element's outermost atom lies at a depth of 0.0 Å for O and 0.8 Å for Hf", "hse06_gap_eV": 6.3, "r2scan_rvv10_gap_without_spin_orbit_coupling_eV": 5.16, "spin_orbit_coupling_included": true, "bare_ionisation_energy_eV": 8.32, "bare_electron_affinity_eV": 2.02}, "film": {"formula": "LuVO4", "space_group": "I4_1/amd", "lattice_lengths_A": [6.945, 6.945, 6.195], "face": "(100)", "cells_in_the_ending": 1, "outer_planes_before_relaxing": "O₂, Lu₂V₂O₄ at 1.3 Å, O₂ at 2.6 Å", "on_the_relaxed_bare_face": "each element's outermost atom lies at a depth of 0.0 Å for O, 1.2 Å for V and 1.3 Å for Lu", "note": "The lattice lengths are the unstrained crystal's, and the bare levels the strained film's.", "hse06_gap_eV": 4.42, "r2scan_rvv10_gap_without_spin_orbit_coupling_eV": 3.26, "spin_orbit_coupling_included": true, "bare_ionisation_energy_eV": 8.66, "bare_electron_affinity_eV": 4.24}, "fit": "1 cell of LuVO₄(100) on 2 of HfO₂(101), with [001] along [10-1], in 44.7 Å² and 156 atoms; the film is strained by +2.6% and +1.1% in the plane and −0.7% along its normal", "values": {"valence_offset_eV": 0.25, "conduction_offset_eV": -1.63, "work_of_separation_J_per_m2": 1.42, "shortest_distance_across_A": 2.08, "interface_dipole_eV": 0.59, "alignment": "straddling (type I), with the lower conduction edge in LuVO₄ and the higher valence edge in LuVO₄"}, "standard_errors": {}, "definitions": {"valence_offset_eV": "The film's valence edge less the substrate's.", "conduction_offset_eV": "The film's conduction edge less the substrate's.", "work_of_separation_J_per_m2": "The energy to part the interface into two relaxed slabs, with the film still strained.", "shortest_distance_across_A": "The shortest distance between an atom of the substrate and one of the film.", "interface_dipole_eV": "How far joining raises the film's levels against the substrate's, from where a common vacuum level puts them."}, "search": ["the learned potential PET-MAD, with D3's dispersion, relaxed 32 placings, and has a work of separation of 1.37 J/m² for this one", "HfO₂ ends, before relaxing and in one cell of its face, in O₂, Hf₂ at 0.9 Å, O₂ at 1.6 Å, O₂ at 3.1 Å", "LuVO₄ ends, before relaxing and in one cell of its face, in O₂, Lu₂V₂O₄ at 1.3 Å, O₂ at 2.6 Å"], "other_endings": [], "bonding": "shortest distance across 2.08 Å (O–Hf, the film's atom first); contacts within 1.17 times their covalent radii and 0.7 Å of both atoms' shortest: O–Hf 4.5 per nm² at 2.08–2.12 Å, Lu–O 4.5 per nm² at 2.27–2.28 Å", "structure": {"cell_A": [[0.0, 6.265, 0.0], [-7.128, 0.0, 0.0], [0.0, 0.0, 53.76]], "symbols": "O O Hf Hf O O O O Hf Hf O O O O Hf Hf O O O O Hf Hf O O O O Hf Hf O O O O Hf Hf O O O O Hf Hf O O O O Hf Hf O O O O Hf Hf O O O O Hf Hf O O O O Hf Hf O O O O Hf Hf O O O O Hf Hf O O O O Hf Hf O O O O Lu Lu V V O O O O O O O O Lu Lu V V O O O O O O O O Lu Lu V V O O O O O O O O Lu Lu V V O O O O O O O O Lu Lu V V O O O O O O O O Lu Lu V V O O O O O O", "substrate_atoms": 84, "positions_from_the_learned_potential_A": [[-1.8, 5.68, 6.71], [-3.56, 2.24, 6.91], [-3.55, 4.52, 7.64], [-1.79, 1.3, 7.54], [-1.78, 3.64, 8.22], [-3.57, 0.11, 8.47], [-1.79, 1.51, 9.61], [-3.56, 4.26, 9.87], [-3.56, 0.28, 10.51], [-1.78, 3.38, 10.47], [-1.78, 5.68, 11.09], [-3.56, 2.15, 11.36], [-1.78, 3.57, 12.55], [-3.56, 0.02, 12.84], [-3.56, 2.3, 13.43], [-1.78, 5.43, 13.43], [-1.78, 1.45, 14.02], [-3.56, 4.17, 14.3], [-1.78, 5.59, 15.48], [-3.56, 2.05, 15.77], [-3.56, 4.33, 16.36], [-1.78, 1.2, 16.36], [-1.78, 3.47, 16.95], [-3.56, 6.2, 17.23], [-1.78, 1.36, 18.41], [-3.56, 4.08, 18.7], [-3.56, 0.09, 19.29], [-1.78, 3.22, 19.29], [-1.78, 5.5, 19.88], [-3.56, 1.96, 20.16], [-1.78, 3.36, 21.34], [-3.59, 6.16, 21.66], [-3.56, 2.13, 22.24], [-1.79, 5.24, 22.19], [-1.79, 1.27, 22.9], [-3.56, 4.01, 23.04], [-1.78, 5.34, 24.21], [-3.44, 2.16, 24.82], [-3.56, 4.24, 25.15], [-1.78, 0.87, 25.2], [-1.78, 4.05, 26.35], [-3.63, 6.16, 25.79], [-5.36, 5.68, 6.71], [-7.13, 2.24, 6.91], [-7.12, 4.52, 7.64], [-5.35, 1.3, 7.54], [-5.34, 3.64, 8.22], [-0.01, 0.11, 8.47], [-5.35, 1.51, 9.61], [-7.13, 4.26, 9.87], [-7.13, 0.28, 10.51], [-5.35, 3.38, 10.47], [-5.35, 5.68, 11.09], [-7.13, 2.15, 11.36], [-5.35, 3.57, 12.55], [0.0, 0.02, 12.84], [0.0, 2.3, 13.43], [-5.35, 5.43, 13.43], [-5.35, 1.45, 14.02], [0.0, 4.17, 14.3], [-5.35, 5.59, 15.48], [0.0, 2.05, 15.77], [0.0, 4.33, 16.36], [-5.35, 1.2, 16.36], [-5.35, 3.47, 16.95], [0.0, 6.2, 17.23], [-5.35, 1.36, 18.41], [0.0, 4.08, 18.7], [0.0, 0.09, 19.29], [-5.35, 3.22, 19.29], [-5.35, 5.5, 19.88], [0.0, 1.96, 20.16], [-5.34, 3.34, 21.34], [-7.1, 6.16, 21.66], [-0.01, 2.13, 22.25], [-5.35, 5.19, 22.19], [-5.35, 1.4, 23.05], [-7.13, 4.01, 23.04], [-5.34, 5.34, 24.2], [-0.13, 2.16, 24.8], [-7.13, 4.24, 25.16], [-5.34, 0.92, 25.2], [-5.35, 3.77, 26.22], [-7.06, 6.17, 25.79], [-5.35, 3.79, 47.05], [-1.79, 4.58, 47.05], [-1.78, 0.21, 45.73], [-5.35, 1.9, 45.74], [-5.35, 4.97, 45.88], [-1.78, 3.4, 45.88], [-6.66, 6.11, 45.93], [-0.47, 2.26, 45.93], [-4.04, 6.11, 45.93], [-3.1, 2.27, 45.92], [-1.78, 4.48, 44.51], [-5.35, 3.9, 44.51], [-1.79, 0.73, 43.63], [-5.34, 1.39, 43.63], [-5.35, 3.41, 42.36], [-1.78, 4.98, 42.36], [-1.79, 1.86, 42.33], [-5.34, 0.26, 42.33], [-3.11, 2.94, 42.34], [-4.03, 5.44, 42.34], [-0.46, 2.92, 42.33], [-6.67, 5.47, 42.33], [-5.3, 1.36, 41.03], [-1.83, 0.75, 41.02], [-5.41, 3.89, 40.2], [-1.72, 4.49, 40.2], [-1.78, 0.25, 38.89], [-5.35, 1.86, 38.89], [-5.33, 4.99, 38.89], [-1.8, 3.39, 38.89], [-6.64, 6.07, 38.88], [-0.49, 2.32, 38.88], [-4.0, 6.07, 38.89], [-3.14, 2.32, 38.89], [-1.73, 4.5, 37.58], [-5.4, 3.89, 37.58], [-1.85, 0.76, 36.75], [-5.28, 1.36, 36.75], [-5.35, 3.38, 35.44], [-1.79, 4.99, 35.44], [-1.77, 1.86, 35.44], [-5.36, 0.26, 35.44], [-3.08, 2.93, 35.44], [-4.05, 5.45, 35.44], [-0.43, 2.94, 35.44], [-6.7, 5.45, 35.44], [-5.3, 1.36, 34.13], [-1.83, 0.75, 34.13], [-5.41, 3.89, 33.3], [-1.72, 4.49, 33.3], [-1.79, 0.24, 31.98], [-5.35, 1.87, 31.99], [-5.36, 4.99, 31.99], [-1.77, 3.4, 31.98], [-6.67, 6.08, 31.97], [-0.46, 2.3, 31.97], [-4.03, 6.06, 32.0], [-3.11, 2.33, 31.99], [-1.78, 4.5, 30.68], [-5.35, 3.88, 30.69], [-1.79, 0.73, 29.84], [-5.34, 1.35, 29.84], [-5.35, 3.37, 28.47], [-1.78, 4.97, 28.44], [-1.78, 1.91, 28.62], [-5.34, 0.22, 28.57], [-3.13, 2.96, 28.62], [-4.02, 5.41, 28.54], [-0.44, 2.96, 28.63], [-6.67, 5.42, 28.55], [-5.35, 1.36, 27.27], [-1.78, 0.85, 27.28]], "relaxed_positions_A": [[-1.8, 5.68, 6.71], [-3.56, 2.24, 6.91], [-3.55, 4.52, 7.64], [-1.79, 1.3, 7.54], [-1.78, 3.64, 8.22], [-3.57, 0.11, 8.47], [-1.79, 1.51, 9.61], [-3.56, 4.26, 9.87], [-3.56, 0.28, 10.51], [-1.78, 3.38, 10.47], [-1.78, 5.68, 11.09], [-3.56, 2.15, 11.36], [-1.78, 3.57, 12.55], [-3.56, 0.02, 12.84], [-3.56, 2.3, 13.43], [-1.78, 5.43, 13.43], [-1.78, 1.45, 14.02], [-3.56, 4.17, 14.3], [-1.78, 5.59, 15.48], [-3.56, 2.05, 15.77], [-3.56, 4.33, 16.36], [-1.78, 1.2, 16.36], [-1.78, 3.47, 16.95], [-3.56, 6.2, 17.23], [-1.78, 1.36, 18.41], [-3.56, 4.08, 18.7], [-3.56, 0.09, 19.29], [-1.78, 3.22, 19.29], [-1.78, 5.5, 19.88], [-3.56, 1.96, 20.16], [-1.78, 3.36, 21.34], [-3.59, 6.16, 21.64], [-3.55, 2.14, 22.25], [-1.78, 5.25, 22.19], [-1.78, 1.26, 22.88], [-3.56, 4.02, 23.04], [-1.78, 5.33, 24.21], [-3.43, 2.16, 24.78], [-3.57, 4.24, 25.15], [-1.78, 0.86, 25.19], [-1.78, 4.07, 26.35], [-3.64, 6.18, 25.77], [-5.36, 5.68, 6.71], [-7.13, 2.24, 6.91], [-7.12, 4.52, 7.64], [-5.35, 1.3, 7.54], [-5.34, 3.64, 8.22], [-0.01, 0.11, 8.47], [-5.35, 1.51, 9.61], [-7.13, 4.26, 9.87], [-7.13, 0.28, 10.51], [-5.35, 3.38, 10.47], [-5.35, 5.68, 11.09], [-7.13, 2.15, 11.36], [-5.35, 3.57, 12.55], [0.0, 0.02, 12.84], [0.0, 2.3, 13.43], [-5.35, 5.43, 13.43], [-5.35, 1.45, 14.02], [0.0, 4.17, 14.3], [-5.35, 5.59, 15.48], [0.0, 2.05, 15.77], [0.0, 4.33, 16.36], [-5.35, 1.2, 16.36], [-5.35, 3.47, 16.95], [0.0, 6.2, 17.23], [-5.35, 1.36, 18.41], [0.0, 4.08, 18.7], [0.0, 0.09, 19.29], [-5.35, 3.22, 19.29], [-5.35, 5.5, 19.88], [0.0, 1.96, 20.16], [-5.35, 3.34, 21.34], [-7.1, 6.16, 21.65], [-0.01, 2.14, 22.25], [-5.35, 5.19, 22.19], [-5.35, 1.38, 23.03], [-7.13, 4.02, 23.04], [-5.34, 5.33, 24.2], [-0.13, 2.16, 24.77], [-7.12, 4.24, 25.16], [-5.34, 0.92, 25.19], [-5.35, 3.76, 26.22], [-7.06, 6.18, 25.77], [-5.35, 3.78, 46.99], [-1.79, 4.56, 46.99], [-1.79, 0.19, 45.67], [-5.35, 1.88, 45.67], [-5.35, 4.96, 45.82], [-1.78, 3.38, 45.82], [-6.66, 6.09, 45.86], [-0.47, 2.25, 45.87], [-4.04, 6.09, 45.87], [-3.1, 2.25, 45.86], [-1.78, 4.46, 44.45], [-5.35, 3.88, 44.45], [-1.79, 0.71, 43.56], [-5.34, 1.37, 43.56], [-5.35, 3.39, 42.3], [-1.78, 4.96, 42.3], [-1.79, 1.84, 42.27], [-5.34, 0.24, 42.27], [-3.11, 2.92, 42.28], [-4.03, 5.42, 42.28], [-0.46, 2.9, 42.27], [-6.68, 5.45, 42.27], [-5.3, 1.35, 40.96], [-1.83, 0.73, 40.96], [-5.41, 3.87, 40.14], [-1.72, 4.47, 40.14], [-1.78, 0.23, 38.83], [-5.36, 1.84, 38.83], [-5.33, 4.97, 38.82], [-1.8, 3.37, 38.83], [-6.64, 6.05, 38.82], [-0.49, 2.3, 38.82], [-4.0, 6.05, 38.83], [-3.14, 2.3, 38.83], [-1.73, 4.48, 37.52], [-5.4, 3.87, 37.51], [-1.85, 0.74, 36.69], [-5.28, 1.34, 36.69], [-5.35, 3.36, 35.38], [-1.79, 4.97, 35.38], [-1.77, 1.84, 35.38], [-5.36, 0.24, 35.38], [-3.08, 2.91, 35.37], [-4.06, 5.43, 35.37], [-0.43, 2.92, 35.38], [-6.7, 5.43, 35.38], [-5.3, 1.35, 34.07], [-1.83, 0.73, 34.07], [-5.41, 3.87, 33.24], [-1.72, 4.47, 33.24], [-1.78, 0.21, 31.95], [-5.35, 1.86, 31.95], [-5.36, 4.98, 31.93], [-1.78, 3.36, 31.93], [-6.67, 6.07, 31.92], [-0.46, 2.27, 31.92], [-4.02, 6.04, 31.94], [-3.11, 2.3, 31.94], [-1.78, 4.49, 30.63], [-5.35, 3.85, 30.64], [-1.79, 0.72, 29.82], [-5.34, 1.33, 29.82], [-5.35, 3.35, 28.46], [-1.78, 4.95, 28.44], [-1.78, 1.89, 28.59], [-5.35, 0.2, 28.55], [-3.12, 2.95, 28.59], [-4.03, 5.39, 28.51], [-0.44, 2.95, 28.59], [-6.67, 5.39, 28.51], [-5.35, 1.36, 27.26], [-1.78, 0.82, 27.27]], "largest_force_eV_per_A": 0.021}, "notes_on_the_results": {"warnings": ["In the slab of LuVO₄, the elements' potentials have shifted from the bulk's by amounts that differ by 0.34 eV, and their mean places its edges."]}, "run_times": ["structure search with the learned potential PET-MAD and D3 (156 atoms): 321 s on 16 vCPUs (AMD EPYC).", "r²SCAN+rVV10 potentials and edges of a bulk crystal in our DFT code (6 atoms): 4 s on 16 vCPUs (AMD EPYC).", "HSE06 band edges of a bulk crystal in our DFT code (6 atoms): 7 s on 16 vCPUs (AMD EPYC).", "r²SCAN+rVV10 potentials and edges of a bulk crystal in our DFT code (12 atoms): 6 s on 16 vCPUs (AMD EPYC).", "HSE06 band edges of a bulk crystal in our DFT code (12 atoms): 53 s on 16 vCPUs (AMD EPYC).", "r²SCAN+rVV10 relaxation of a slab in our DFT code, 2 runs (72 to 156 atoms): 331 to 3,732 s each on 16 vCPUs (Intel Xeon).", "r²SCAN+rVV10 single point of a slab in our DFT code, 2 runs (72 to 156 atoms): 182 to 1,274 s each on 16 vCPUs (Intel Xeon).", "r²SCAN+rVV10 relaxation of a slab in our DFT code (84 atoms): 52 s on 16 vCPUs (AMD EPYC).", "r²SCAN+rVV10 single point of a slab in our DFT code (84 atoms): 42 s on 16 vCPUs (AMD EPYC)."]}